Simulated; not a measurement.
{"formula": "LaYZr2O7", "space_group": "Imma", "property": "elastic stiffness", "method": {"name": "r²SCAN, from the stresses under strains of about 1% with the atoms relaxed, at 0 K", "program": "dft", "known_error": "In our tests of r²SCAN on semiconductors and insulators without moments, the bulk modulus was typically 6% from the measured one (167 crystals), and the shear modulus 4%, mostly too high (57)."}, "notes": ["The constants are the independent ones, in Voigt's notation, with x along a and y in the plane of a and b.", "The first three moduli are a polycrystal's, as Hill's means of Reuss's and Voigt's bounds, and they give the sound speeds and the Debye temperature. The hydrostatic bulk modulus is a single crystal's, in the limit of zero pressure. The minimum conductivity is Cahill's estimate of what vibrations alone would carry in the same solid fully disordered, at high temperature, and isn't the crystal's.", "An elastically stable crystal can still have unstable vibrations.", "The remaining notes are on the crystal's structure and ground state.", "The gap in r²SCAN is typically 20 to 30% too narrow, by our tests."], "structure": {"cell": {"a": 7.535, "b": 7.528, "c": 10.673}, "sites": [["La", "4a", 0, 0, 0], ["Y", "4c", 0.25, 0.25, 0.25], ["Zr", "4b", 0, 0, 0.5], ["Zr", "4d", 0.25, 0.25, 0.75], ["O", "4e", 0, 0.25, 0.1372], ["O", "4e", 0, 0.25, 0.4155], ["O", "4e", 0, 0.25, 0.8347], ["O", "16j", 0.2088, 0.037, 0.627]], "relaxed_in": "r²SCAN", "starting_structure": "a guess, made by putting other elements into another crystal's structure, and relaxing or resizing it with learned potentials"}, "values": {"bulk_modulus_GPa": 173, "shear_modulus_GPa": 92.6, "young_modulus_GPa": 236, "poisson_ratio": 0.27, "elastically_stable": true, "elastic_constants_GPa": {"C11": 308, "C12": 113, "C13": 111, "C22": 283, "C23": 109, "C33": 299, "C44": 90.8, "C55": 92.0, "C66": 94.5}, "density_g_per_cm3": 5.73, "hydrostatic_bulk_modulus_GPa": 173, "bulk_modulus_bounds_GPa": [173, 173], "shear_modulus_bounds_GPa": [92.5, 92.6], "universal_anisotropy_index": 0.01, "bulk_over_shear_modulus": 1.87, "young_moduli_along_x_y_z_GPa": [246, 224, 239], "linear_compressibilities_along_x_y_z_per_TPa": [1.79, 2.08, 1.92], "longitudinal_sound_speed_km_per_s": 7.19, "transverse_sound_speed_km_per_s": 4.02, "mean_sound_speed_km_per_s": 4.47, "debye_temperature_K": 556, "minimum_lattice_thermal_conductivity_W_per_m_K": 1.5}, "ground_state": {"method": "r²SCAN", "program": "dft", "energy_above_hull_meV_per_atom": 32, "magnetic_order": "none"}, "run_times": {"this_property": ["r²SCAN relaxation in a fixed cell for the elastic constants, 6 runs (22 atoms, 72 k-points, 3 steps): 12 to 18 s each on 16 vCPUs (AMD EPYC), summing to 85 s."]}}